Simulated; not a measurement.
{"formula": "ScMo2O7F", "space_group": "P2/c", "property": "Bader charges", "method": {"name": "r²SCAN, with Bader's analysis of the density", "program": "our DFT code", "known_error": "In our tests on over 100 crystals, our DFT code's and VASP's mean charges of an element differed by 0.01 e in the median, and by about 0.3 e at most, in perchlorates, where our DFT code's match a calculation with all the electrons."}, "notes": ["Sites are numbered by element in the order of the structure's list, and are given only where an element's atoms differ by 0.05 e or more.", "A Bader charge is not an oxidation state: in a salt it's usually smaller, and in an alloy it also counts how the atoms share the space.", "Our own script averages the atoms' charges, and gives any maximum of the density on a bond between two like atoms of a non-metal or metalloid to those atoms.", "The remaining notes are on the crystal's structure and ground state.", "The gap in r²SCAN is typically 20 to 30% too narrow, by our tests."], "structure": {"cell": {"a": 4.054, "b": 6.325, "c": 11.219, "beta": 90.32}, "sites": [["Sc", "2e", 0, 0.2154, 0.25], ["Mo", "4g", 0.0908, 0.3185, 0.5927], ["O", "2e", 0, 0.5608, 0.25], ["O", "4g", 0.0018, 0.3458, 0.069], ["O", "4g", 0.0153, 0.0574, 0.6325], ["O", "4g", 0.4875, 0.3334, 0.9046], ["F", "2f", 0.5, 0.2138, 0.25]], "relaxed_in": "r²SCAN", "starting_structure": "a guess, made by putting other elements into another crystal's structure, and relaxing or resizing it with learned potentials"}, "values": {"mean_charges_e": {"Sc": 2.24, "Mo": 2.84, "O": -1.02, "F": -0.77}, "charges_of_unlike_sites_e": {"O1": -1.14, "O2": -1.12, "O3": -0.96, "O4": -0.92}, "mean_basin_volumes_Å3": {"Sc": 8.2, "Mo": 9.2, "O": 14.2, "F": 15.9}}, "ground_state": {"method": "r²SCAN", "program": "our DFT code", "energy_above_hull_meV_per_atom": 0, "magnetic_order": "none"}, "run_times": {"this_property": ["Our DFT code, r²SCAN single point with Bader charges (22 atoms, 140 k-points): 15 s on 16 vCPUs (AMD EPYC)."]}}